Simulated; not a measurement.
{"reaction": "Pt(CH3)2 + NH3 → PtH(CH3)2(NH2)", "what": "Oxidative addition in the gas: the metal inserts into the N–H bond of NH3.", "about": "One reaction of two uncharged molecules in the gas. The first is a precursor for atomic layer or chemical vapour deposition, a fragment of one or the product of its earlier exchanges, and the other a co-reactant, etchant, by-product or radical that it may meet. Such reactions run where doses overlap, and are only analogues of those on a surface. The reaction was listed by rule, so the same pair may react faster in another way, and its molecules may never have been made. Each is taken as a monomer, though some, such as BH3 and many of Al's, dimerise. Formulas show which atoms are joined, and no multiple bonds.", "method": {"program": "PySCF 2.15.1, in Gaussian basis sets with density fitting. Elements beyond Kr have scalar-relativistic core potentials, and lighter ones no relativity.", "search": "The learned potential OrbMol-v2 searched each molecule's shapes, conformers and spins. It sought the path from random guesses with the bonds half made, and by drawing the free molecules together, and followed each saddle down on both sides. Isomers of one complex are taken to interconvert freely.", "structures": "The lowest few forms of each molecule and the lowest path's saddles were relaxed in ωB97X-D3(BJ), in def2-TZVP with def2-SVP on C and H. So were that path's intermediates, and the reactants' complex and the deepest one where the potential binds them by over 34 kJ/mol, in one whole spin. That functional also gave the harmonic vibrations (by finite differences), the dipoles, the Mayer bond orders and the Hirshfeld charges, whose free atoms are spherical, spin-restricted Hartree–Fock ones.", "energies": "Single points on those structures in def2-TZVPD, with no counterpoise correction. ωB97M-V is the main method, and each molecule has the spin that is lowest in it. Open shells are unrestricted, and so is a singlet saddle, pair's complex or molecule with a partly filled d shell, where ωB97X-D3(BJ) finds that lower. Those states were tested for stability only in that functional, from which the others start. The d⁰ molecules of Cr, Ru and Os were tested too, unless a doubt says otherwise, but are taken as open shells only where all four functionals prefer that by 8 kJ/mol or more, since exact exchange favours it. Other singlet molecules are restricted and untested. r²SCAN has no exact exchange, and usually puts barriers too low. Spin–orbit coupling is left out, but for the levels of free O, OH and halogen atoms, which are from separate first-order PBE0 runs in our DFT code.", "CCSD(T)": "On restricted Hartree–Fock orbitals with a frozen core, in def2-TZVPP, plus MP2's change on going to def2-QZVPP. It isn't extrapolated to a complete basis. Transition metals' outer s and p shells, and the d shells of Ga to Br and In to I, are correlated in these valence bases with no counterpoise correction, which overbinds their saddles and complexes (by up to 26 kJ/mol, or 39%, in a few tests in MP2).", "thermal_terms": "Ideal gases at 1 bar, of rigid rotors with unscaled harmonic vibrations, each in one conformer. The entropy of modes under about 100 cm⁻¹ is damped by Grimme's formula. All the methods share these terms.", "rates": "Transition-state theory from the free reactants over each saddle, with Eckart's tunnelling. That is in series with their meeting, as hard spheres 5 Å across, and with the products' parting, by detailed balance with such a meeting (or for a single product, with its falling apart at kT/h). They're forward rates, in the limit of high pressure, with any complex in a steady state. An error of 10 kJ/mol changes one eightfold at 300 °C. The shared entropies' error can be tenfold too, and isn't in the spread."}, "known_errors": ["Against measurements on small molecules, ωB97M-V missed three of our five marks. Its reaction enthalpies are off by 7 kJ/mol on average (8%) in 27 cases with no transition metal, which passed, and by 20 (24%) in 14 with one, which missed. Its 16 rates of abstraction are off threefold on average, which passed. Its 12 other rates are off twentyfold, and their changes between like cases by 106%, which missed. The worst are its only two of transition metals: Ti(NMe2)4 with NH3 is ten million times too slow, for no known reason, and Fe(CO)4 with H2, which changes spin, 20,000 times too fast. Its 20 activation energies are off by 7 kJ/mol (42%), which missed. In that order CCSD(T), which lacks that Ti case, is off by 6%, 16%, elevenfold, eightfold and 21%. Four more cases have no calculated rate. Nearly all the rates are of silanes and germanes, and none is of Mo, W, Ru, Rh or Ir, nor of an exchange between centres, a silylation, an addition to an oxo or a transfer of O.", "In 47 random cases with a rate, most of them small, a separate search from other random starts gave one over ten times higher in 1 (2%), by 300,000 times, and over ten times lower in 2.", "DFT refines only the potential's lowest saddle for a stage, unless that fails. "], "molecules": {"Pt(CH3)2": {"spin": "singlet", "charges_e": ["Pt +0.17"], "dipole_D": 0.38, "symmetry_number": 2}, "NH3": {"spin": "singlet", "reacting_bonds": ["N–H 1.01 Å, order 1.00"], "charges_e": ["N -0.33"], "dipole_D": 1.7, "symmetry_number": 3}, "PtH(CH3)2(NH2)": {"spin": "singlet", "reacting_bonds": ["Pt–N 1.96 Å, order 0.87", "Pt–H 1.54 Å, order 0.84"], "charges_e": ["Pt +0.42"], "dipole_D": 0.28, "symmetry_number": 1}}, "the_parted_bond_in_the_product": "N–H 3.35 Å, order 0.06", "reaction_enthalpy_at_298_K_kJ_mol": {"ωB97M-V": 18.3, "PW6B95-D3(BJ)": 27.3, "PBE0-D3(BJ)": 15.1, "r²SCAN-D4": 0.1, "CCSD(T)": 5.8, "range": "27.2 kJ/mol, 204% of their mean size", "signs": "too near zero to tell"}, "of_which_zero_point_kJ_mol": 4.4, "reaction_entropy_at_298_K_J_mol_K": -140.3, "ωB97M-V_reaction_free_energy_at_1_bar_kJ_mol": {"100 °C": 70.7, "200 °C": 84.7, "300 °C": 98.4, "400 °C": 111.9}, "paths": [{"whole_spin": "singlet", "tries": 192, "path": "The lowest found. A lower one may exist.", "stages": [{"saddle_between": "the reactants' complex and the product, by descents in DFT", "imaginary_mode_cm-1": "936i", "enthalpy_over_the_free_reactants_at_298_K_kJ_mol": {"ωB97M-V": 67.1, "PW6B95-D3(BJ)": 72.4, "PBE0-D3(BJ)": 59.6, "r²SCAN-D4": 45.3, "CCSD(T)": 54.8, "range": "27.1 kJ/mol, 45% of their mean size", "signs": "agree"}, "of_which_zero_point_kJ_mol": -0.9, "entropy_at_298_K_J_mol_K": -147.4, "parting": ["N–H 1.58 Å, order 0.31"], "forming": ["Pt–N 2.02 Å, order 0.74", "Pt–H 1.58 Å, order 0.69"], "charge_on_the_first_reactants_atoms_e": 0.05, "structure_Å": "Pt 0.00 0.00 0.00; C 1.28 -0.02 -1.58; H 0.71 0.53 -2.36; H 1.39 -1.06 -1.91; H 2.27 0.45 -1.50; C 1.60 0.90 0.87; H 1.31 1.15 1.90; H 2.48 0.24 0.89; H 1.87 1.82 0.33; N -1.82 -0.29 0.81; H -2.27 0.54 1.19; H -0.39 -0.66 1.38; H -2.14 -1.10 1.34"}], "lowest_complexes_found": [{"what": "the reactants' complex", "enthalpy_over_the_free_reactants_at_298_K_kJ_mol": {"ωB97M-V": -94.6, "PW6B95-D3(BJ)": -84.6, "PBE0-D3(BJ)": -91.8, "r²SCAN-D4": -88.9, "range": "10.0 kJ/mol, 11% of their mean size", "signs": "agree"}, "entropy_at_298_K_J_mol_K": -135.3, "parting": ["N–H 1.02 Å, order 0.97"], "forming": ["Pt–N 2.21 Å, order 0.34", "Pt–H 2.71 Å, order 0.00"], "charge_on_the_first_reactants_atoms_e": -0.21}]}], "rates": {"°C": [100, 200, 300, 400], "log10_rate_constant_cm3_per_molecule_and_s": {"ωB97M-V": [-23.2, -21.2, -19.8, -18.7], "PW6B95-D3(BJ)": [-24.0, -21.8, -20.2, -19.1], "PBE0-D3(BJ)": [-22.2, -20.3, -19.1, -18.1], "r²SCAN-D4": [-20.2, -18.8, -17.8, -17.0], "CCSD(T)": [-21.5, -19.8, -18.6, -17.8], "range": [3.8, 3.0, 2.4, 2.1]}, "ωB97M-V_log10_chance_per_collision": [-14.0, -12.0, -10.6, -9.6], "ωB97M-V_limited_at_300_°C_by": "a saddle", "ωB97M-V_tunnelling_factor_at_the_highest_saddle": [1.8, 1.4, 1.3, 1.2]}, "doubts": ["A single product has to lose its energy in collisions, so at a reactor's low pressure the rate can be far lower, or the product may fall apart in another way.", "Some of these results are doubtful; see the notes after them."], "notes_on_the_results": {"doubts": ["In ωB97X-D3(BJ) PtH(CH3)2(NH2) has a singlet form at least 44 kJ/mol lower, in which a new C–H bond has formed, so it may not last.", "The product's values are for its lowest isomer, whose new ligands are 146° apart. The path may end in a higher isomer that has them side by side, and no way between the two was sought."]}, "run_times": ["search over shapes, conformers and spins, with the learned potential OrbMol-v2, 3 runs (4 to 13 atoms): 12 to 52 s each on 4 vCPUs (AMD EPYC, Intel Xeon).", "ωB97X-D3(BJ) relaxations and vibrations, and single points in four functionals, in PySCF, 2 runs (9 to 13 atoms): 113 to 869 s each on 8 vCPUs (AMD EPYC).", "ωB97X-D3(BJ) relaxations and vibrations, and single points in four functionals, in PySCF (4 atoms): 16 s on 4 vCPUs (AMD EPYC).", "search for a reaction's path, with the learned potential OrbMol-v2, 2 runs (13 atoms): 223 to 369 s each on 16 vCPUs (AMD EPYC).", "ωB97X-D3(BJ) saddle search and vibrations, and single points in four functionals, in PySCF (13 atoms): 460 s on 8 vCPUs (AMD EPYC).", "ωB97X-D3(BJ) relaxation of a complex, its vibrations, and single points in four functionals, in PySCF (13 atoms): 287 s on 8 vCPUs (AMD EPYC).", "CCSD(T) in a triple-zeta basis, and MP2 in that and a quadruple-zeta one, in PySCF, 2 runs (13 atoms): 648 to 754 s each on 16 vCPUs (AMD EPYC).", "CCSD(T) in a triple-zeta basis, and MP2 in that and a quadruple-zeta one, in PySCF (9 atoms): 255 s on 8 vCPUs (Intel Xeon).", "CCSD(T) in a triple-zeta basis, and MP2 in that and a quadruple-zeta one, in PySCF (4 atoms): 8 s on 4 vCPUs (AMD EPYC)."]}